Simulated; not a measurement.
{"formula": "K2Sb4O7", "space_group": "C2/c", "property": "Bader charges", "method": {"name": "r²SCAN, with Bader's analysis of the density", "program": "our DFT code", "known_error": "In our tests on over 100 crystals, our DFT code's and VASP's mean charges of an element differed by 0.01 e in the median, and by about 0.3 e at most, in perchlorates, where our DFT code's match a calculation with all the electrons."}, "notes": ["A Bader charge is not an oxidation state: in a salt it's usually smaller, and in an alloy it also counts how the atoms share the space.", "Our own script averages the atoms' charges, and gives any maximum of the density on a bond between two like atoms of a non-metal or metalloid to those atoms.", "The values leave out spin–orbit coupling.", "The remaining notes are on the crystal's structure and ground state.", "The gap in r²SCAN is typically 20 to 30% too narrow, by our tests."], "values": {"mean_charges_e": {"K": 0.85, "Sb": 1.88, "O": -1.32}, "mean_basin_volumes_Å3": {"K": 19.8, "Sb": 26.8, "O": 16.5}}, "structure": {"cell": {"a": 11.424, "b": 17.874, "c": 5.901, "beta": 118.09}, "sites": [["K", "8f", 0.1149, 0.0926, 0.1072], ["Sb", "8f", 0.1506, 0.2313, 0.6992], ["Sb", "8f", 0.1741, 0.4303, 0.2059], ["O", "4e", 0, 0.803, 0.25], ["O", "8f", 0.1534, 0.117, 0.5818], ["O", "8f", 0.2024, 0.315, -0.0097], ["O", "8f", 0.2665, 0.0058, 0.9918]], "relaxed_in": "r²SCAN", "starting_structure": "a guess, made by putting other elements into another crystal's structure, and relaxing or resizing it with learned potentials"}, "ground_state": {"method": "r²SCAN", "program": "our DFT code", "energy_above_hull_meV_per_atom": 19, "magnetic_order": "none"}, "run_times": {"this_property": ["Our DFT code, r²SCAN single point with Bader charges (26 atoms, 96 k-points): 22 s on 16 vCPUs (Intel Xeon)."]}}